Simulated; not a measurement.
{"series": "Thermal ALD on Mo(321) with H2", "what_changes": "the metal's precursor", "about": "These values are gathered from the members' own records, and the series may have further members that aren't given here. A pair of members is compared in the methods that have both. The methods disagree on it if two put it in opposite orders, each by more than any stated margin, and it's otherwise too close to tell if one is within that margin. Signs are counted likewise. A percentage is null where the mean size is within the margin. Agreement between methods doesn't show that they're right.", "quantities": [{"quantity": "the lowest temperature at which the film grows, limited or not, in K", "methods_and_checks": ["Our own mean-field simulations of thermal ALD on one face of the film, every 25 °C from 50 to 650 °C, with rate constants from plane-wave DFT: rev-vdW-DF2's structures and vibrations, and each functional's single points. Doses are 10 Pa of the precursor for 2 s and 100 Pa of each co-reactant for 10 s. optB88-vdW is close kin to rev-vdW-DF2, and RPBE has no dispersion, which can give a molecule a false barrier to landing. The model has only the film's own surface and buries free carbon only where a quantity says so, so it can miss the decomposition that ends a real window. It assumes that by-products never return, so that an uphill cycle can run, that a dose of Si or B limits itself, and that just one layer of a compound film can react in a cycle, and mixes freely. It also assumes that H and a co-reactant's own species don't crowd the precursor's, though in DFT's layers they do. Many windows rest on that, so a note gives rev-vdW-DF2's value with shared crowding where it differs. Each cycle has its own list of steps, whose choice can change a carbon-bearing precursor's growth hundreds of times, and decide whether there is any. A full layer can jam, since a step's products need their whole size in it, which can give a false lack of growth. Growth can be very sensitive to those sizes: making one residue 7% smaller cut one cycle's a hundredfold, and giving fragments that differ only in H their own sizes, in place of one, moved some onsets by over 200 K, in several functionals alike. Growth counts as the film's where it's near its composition, the precursor doesn't go on depositing with its residues, and no one foreign solid stays favoured, with over one atom a nm² of its foreign elements on the face, through all the doses (in unlimited growth, the precursor's) of the last cycle, or of most of the last ones where they swing. One usually is after some dose, so a real film may be impure. Growth doesn't count as self-limited where a longer dose of the precursor, or of a co-reactant with Al or Zn, was found to raise the deposit steeply, to several layers. All four functionals put every checked deposition from a halide, a carbonyl or RuO4 too far uphill, by about half of its enthalpy's mean size, so a lack of growth, or etching, may be false even where they agree. This model missed our pass mark against published processes (70% of each outcome right, and temperatures within 50 K, better than guessing their median and 75% in order). So did an earlier version, whose cases guided its changes. It ran at its own doses, on flat faces, and is fitted to no case, but wasn't built blind to any. Growth counted, self-limited or not, at any temperature that the paper tried, unless one foreign solid stayed favoured. The figures are rev-vdW-DF2's. Its new cases are too few for a pass. Of 6 processes that grew the metal, it grew it in 3, but all of those are just old cases with one more dose. In 6 that grew an oxide or a nitride, it grew no metal, but nothing else either. For 7 precursors, its temperatures of decomposition were a mean 219 K from the published ones (42% of the absolute temperature; +162 K with its sign), or 120 K (23%; +40 K) if their carbon can become graphite, against 85 K for guessing their median. Many of the published ones are only upper bounds, and one is disputed. On the old cases, which are no test of the changes, it grew the metal in 19 of the 24 that did (RPBE in 4, and rev-vdW-DF2 in 2 if every adsorbate crowds every other), and wrongly in 3 of the 11 that didn't. It was off by 78 K (16%; +58 K) in 18 lowest reported temperatures of growth, against 47 K for guessing, and by 267 K (50%; +255 K) in 8 of decomposition, or 126 K (24%; +37 K) with graphite, against 86 K. Temperatures outside 50 to 650 °C count as those ends, and without graphite 9 of the 15 precursors didn't decompose below 650 °C. Most of the processes that grew the metal burn the ligands of Ru, Rh or Ir, and none confirms the model's growth from a chloride, or of a silicide or an aluminide. The model also missed our pass mark on published processes for Co, Cu, Ni, Pt, W and four nitrides, with no silicide or aluminide among them. They were listed beforehand, but the model was then changed after runs on closely related cycles, and a few weren't calculated. In rev-vdW-DF2 it grew the metal in 13 of 15 that did (7 if every adsorbate crowds every other, and 4 in RPBE), though two of those were only a Cu precursor's own decomposition. The count stayed at 13 until more of nitrogen's steps were added, which made it 14, but that came after these results had been seen, so the gain is no test. It grew the metal in just 2 of 12 more that had been set aside as poorer tests. It grew a conducting nitride in 2 of 10 that did, and only from 450 °C. Of 28 that gave an oxide, another nitride or nothing, it wrongly grew the conductor in 11 (4 with that crowding), and nothing in 14. With O₂ or O₃ as the only co-reactant, all 12 processes of Co, Cu, Ni and W really gave oxides, but it gave the metal in 7. It was off by a mean 122 K (23% of the absolute temperature; +89 K with its sign) in 11 lowest reported temperatures of growth, most of all on the nitrides, against 79 K for guessing their median. In 11 temperatures of decomposition, many only bounds and none on Cu or Ni, it was off by 264 K (51%; +264 K), or 135 K (26%; +84 K) with graphite, against 66 K. Those figures count as 650 °C the 2 that didn't grow below that, and the 7 that didn't decompose (1 with graphite)."], "members": [{"member": "Mo((CH3)3CN)2(N(CH3)2)2", "note": "None up to 923 K in rev-vdW-DF2, r²SCAN+rVV10, optB88-vdW and RPBE. In the model all sites are alike, and each fragment and top has the best place that was found, so on this face every site can act as the step's edge, and the terraces have no paths of their own. The precursor's carbon has no sink in the model's main runs, so any that stays shuts the face, and limits the growth by assumption. A lack of deposition by the precursor alone, or a window's upper end, is therefore no sign that it's stable. In the other limit, if its carbon can also become graphite with no barrier, which may be too easy, the precursor alone first goes on depositing at 325 °C in rev-vdW-DF2. Only bare C atoms and chains become graphite, so any other fragments can jam the face, and delay that by over 100 K. Near or below the simulated amounts of C*, DFT's layers rebuild the face or react, so their saturation is unsure, and a real face may go on reacting."}, {"member": "Mo(C6H6)2", "note": "None up to 923 K in rev-vdW-DF2, r²SCAN+rVV10, optB88-vdW and RPBE. The cycles already deposit from 923 K in rev-vdW-DF2 (solid MoC), and only the favouring of that solid keeps this from counting. How much of it would form wasn't calculated. In the model all sites are alike, and each fragment and top has the best place that was found, so on this face every site can act as the step's edge, and the terraces have no paths of their own. As the precursor lands, a ligand already lets go of much of its hold on the metal, so its binding includes that, and its first barriers aren't those of the whole molecule. Whether a search finds such a form is partly chance, and can make similar precursors' binding differ by over 2 eV. The precursor's carbon has no sink in the model's main runs, so any that stays shuts the face, and limits the growth by assumption. A lack of deposition by the precursor alone, or a window's upper end, is therefore no sign that it's stable. In the other limit, if its carbon can also become graphite with no barrier, which may be too easy, the precursor alone first goes on depositing at 150 °C in rev-vdW-DF2. Only bare C atoms and chains become graphite, so any other fragments can jam the face, and delay that by over 100 K. Near or below the simulated amounts of C*, DFT's layers rebuild the face or react, so their saturation is unsure, and a real face may go on reacting."}, {"member": "Mo(CH2CHCH2)Cp(CO)2", "note": "None up to 923 K in rev-vdW-DF2, r²SCAN+rVV10, optB88-vdW and RPBE. How much of it would form wasn't calculated. In the model all sites are alike, and each fragment and top has the best place that was found, so on this face every site can act as the step's edge, and the terraces have no paths of their own. As the precursor lands, a ligand already lets go of much of its hold on the metal, so its binding includes that, and its first barriers aren't those of the whole molecule. Whether a search finds such a form is partly chance, and can make similar precursors' binding differ by over 2 eV. The precursor's carbon has no sink in the model's main runs, so any that stays shuts the face, and limits the growth by assumption. A lack of deposition by the precursor alone, or a window's upper end, is therefore no sign that it's stable. In the other limit, if its carbon can also become graphite with no barrier, which may be too easy, the precursor alone first goes on depositing at 150 °C in rev-vdW-DF2. Only bare C atoms and chains become graphite, so any other fragments can jam the face, and delay that by over 100 K. Near or below the simulated amounts of C*, DFT's layers rebuild the face or react, so their saturation is unsure, and a real face may go on reacting."}, {"member": "Mo(CO)6", "note": "None up to 923 K in rev-vdW-DF2, optB88-vdW and RPBE. How much of it would form wasn't calculated. In the model all sites are alike, and each fragment and top has the best place that was found, so on this face every site can act as the step's edge, and the terraces have no paths of their own. The precursor's carbon has no sink in the model's main runs, so any that stays shuts the face, and limits the growth by assumption. A lack of deposition by the precursor alone, or a window's upper end, is therefore no sign that it's stable. In the other limit, if its carbon can also become graphite with no barrier, which may be too easy, the precursor alone first goes on depositing at 100 °C in rev-vdW-DF2. Only bare C atoms and chains become graphite, so any other fragments can jam the face, and delay that by over 100 K. Growth counts as self-limited at 150 to 225 °C in rev-vdW-DF2; 125 to 225 °C in optB88-vdW; 150 to 200 °C in RPBE, though it's unlimited at a lower temperature. Only thresholds tell the two apart, so it may still rise in step with the dose. Near or below the simulated amounts of C*, DFT's layers rebuild the face or react, so their saturation is unsure, and a real face may go on reacting.", "r²SCAN+rVV10": 548.0}, {"member": "Mo(N(CH3)2)4", "note": "None up to 923 K in rev-vdW-DF2, r²SCAN+rVV10, optB88-vdW and RPBE. In the model all sites are alike, and each fragment and top has the best place that was found, so on this face every site can act as the step's edge, and the terraces have no paths of their own. The precursor's carbon has no sink in the model's main runs, so any that stays shuts the face, and limits the growth by assumption. A lack of deposition by the precursor alone, or a window's upper end, is therefore no sign that it's stable. In the other limit, if its carbon can also become graphite with no barrier, which may be too easy, the precursor alone first goes on depositing at 300 °C in rev-vdW-DF2. Only bare C atoms and chains become graphite, so any other fragments can jam the face, and delay that by over 100 K. Near or below the simulated amounts of C*, DFT's layers rebuild the face or react, so their saturation is unsure, and a real face may go on reacting."}, {"member": "Mo(PhEt)2", "note": "None up to 923 K in rev-vdW-DF2, r²SCAN+rVV10 and optB88-vdW. Perhaps lower in RPBE. How much of it would form wasn't calculated. In the model all sites are alike, and each fragment and top has the best place that was found, so on this face every site can act as the step's edge, and the terraces have no paths of their own. As the precursor lands, a ligand already lets go of much of its hold on the metal, so its binding includes that, and its first barriers aren't those of the whole molecule. Whether a search finds such a form is partly chance, and can make similar precursors' binding differ by over 2 eV. The precursor's carbon has no sink in the model's main runs, so any that stays shuts the face, and limits the growth by assumption. A lack of deposition by the precursor alone, or a window's upper end, is therefore no sign that it's stable. Only bare C atoms and chains become graphite, so any other fragments can jam the face, and delay that by over 100 K. Growth counts as self-limited at 525 °C in RPBE, though it's unlimited at a lower temperature. Only thresholds tell the two apart, so it may still rise in step with the dose. Near or below the simulated amounts of C*, DFT's layers rebuild the face or react, so their saturation is unsure, and a real face may go on reacting."}, {"member": "MoCl4", "note": "None up to 923 K in r²SCAN+rVV10, optB88-vdW and RPBE. With shared crowding, none. At 450 °C rev-vdW-DF2 favours solid MoCl2 after MoCl4, by 0.03 eV an atom. The model keeps such atoms on top, for another dose to remove, so a real film may be less pure, or that solid. Its outcome depends on steps whose tops weren't found. In the model all sites are alike, and each fragment and top has the best place that was found, so on this face every site can act as the step's edge, and the terraces have no paths of their own. Up to 400 °C the film is etched as MoCl3 in only some functionals (325 to 400 °C in RPBE), so that may be their error. At 325 °C that gas's vapour pressure is about 1e-6 Pa in rev-vdW-DF2, 1e-6 Pa in r²SCAN+rVV10, 1e-7 Pa in optB88-vdW and 1e7 Pa in RPBE.", "rev-vdW-DF2": 723.0}, {"member": "MoCl5", "note": "None up to 923 K in RPBE. With shared crowding, none. At 450 °C rev-vdW-DF2 favours solid MoCl2 after MoCl5, by 0.34 eV an atom. The model keeps such atoms on top, for another dose to remove, so a real film may be less pure, or that solid. Its outcome depends on steps whose tops weren't found. In the model all sites are alike, and each fragment and top has the best place that was found, so on this face every site can act as the step's edge, and the terraces have no paths of their own. Up to 400 °C the film is etched as MoCl4 in only some functionals (250 to 400 °C in RPBE), so that may be their error.", "rev-vdW-DF2": 723.0, "r²SCAN+rVV10": 798.0}, {"member": "MoCp(CO)2(NO)", "note": "None up to 923 K in rev-vdW-DF2, r²SCAN+rVV10, optB88-vdW and RPBE. The cycles already deposit from 673 K in rev-vdW-DF2 (solid C), 698 K in r²SCAN+rVV10 (solid C) and 673 K in optB88-vdW (solid C), and only the favouring of that solid keeps this from counting. How much of it would form wasn't calculated. In the model all sites are alike, and each fragment and top has the best place that was found, so on this face every site can act as the step's edge, and the terraces have no paths of their own. The precursor's carbon has no sink in the model's main runs, so any that stays shuts the face, and limits the growth by assumption. A lack of deposition by the precursor alone, or a window's upper end, is therefore no sign that it's stable. In the other limit, if its carbon can also become graphite with no barrier, which may be too easy, the precursor alone first goes on depositing at 525 °C in rev-vdW-DF2. Only bare C atoms and chains become graphite, so any other fragments can jam the face, and delay that by over 100 K. Near or below the simulated amounts of C*, DFT's layers rebuild the face or react, so their saturation is unsure, and a real face may go on reacting."}, {"member": "MoF6", "note": "None up to 923 K in RPBE. With shared crowding, 673 K. At 375 °C rev-vdW-DF2 favours solid MoF3 after MoF6, by 0.12 eV an atom. The model keeps such atoms on top, for another dose to remove, so a real film may be less pure, or that solid. In the model all sites are alike, and each fragment and top has the best place that was found, so on this face every site can act as the step's edge, and the terraces have no paths of their own. Up to 400 °C the film is etched as MoF5 in only some functionals (200 to 375 °C in RPBE), so that may be their error. Up to 400 °C the film is etched as MoF4 in only some functionals (400 °C in RPBE), so that may be their error.", "rev-vdW-DF2": 598.0}, {"member": "MoH2Cp2", "note": "None up to 923 K in rev-vdW-DF2, r²SCAN+rVV10, optB88-vdW and RPBE. How much of it would form wasn't calculated. In the model all sites are alike, and each fragment and top has the best place that was found, so on this face every site can act as the step's edge, and the terraces have no paths of their own. As the precursor lands, a ligand already lets go of much of its hold on the metal, so its binding includes that, and its first barriers aren't those of the whole molecule. Whether a search finds such a form is partly chance, and can make similar precursors' binding differ by over 2 eV. The precursor's carbon has no sink in the model's main runs, so any that stays shuts the face, and limits the growth by assumption. A lack of deposition by the precursor alone, or a window's upper end, is therefore no sign that it's stable. In the other limit, if its carbon can also become graphite with no barrier, which may be too easy, the precursor alone first goes on depositing at 150 °C in rev-vdW-DF2. Only bare C atoms and chains become graphite, so any other fragments can jam the face, and delay that by over 100 K. Near or below the simulated amounts of C*, DFT's layers rebuild the face or react, so their saturation is unsure, and a real face may go on reacting."}, {"member": "MoO2(acac)2", "note": "None up to 923 K in rev-vdW-DF2, r²SCAN+rVV10, optB88-vdW and RPBE. How much of it would form wasn't calculated. In the model all sites are alike, and each fragment and top has the best place that was found, so on this face every site can act as the step's edge, and the terraces have no paths of their own. As the precursor lands, a ligand already lets go of much of its hold on the metal, so its binding includes that, and its first barriers aren't those of the whole molecule. Whether a search finds such a form is partly chance, and can make similar precursors' binding differ by over 2 eV. The precursor's carbon has no sink in the model's main runs, so any that stays shuts the face, and limits the growth by assumption. A lack of deposition by the precursor alone, or a window's upper end, is therefore no sign that it's stable. In the other limit, if its carbon can also become graphite with no barrier, which may be too easy, the precursor alone first goes on depositing at 500 °C in rev-vdW-DF2. Only bare C atoms and chains become graphite, so any other fragments can jam the face, and delay that by over 100 K. Near or below the simulated amounts of C*, DFT's layers rebuild the face or react, so their saturation is unsure, and a real face may go on reacting."}, {"member": "MoO2Br2", "note": "None up to 923 K in optB88-vdW and RPBE. The cycles already deposit from 798 K in rev-vdW-DF2 (solid MoO2) and 798 K in r²SCAN+rVV10 (solid MoO2), and only the favouring of that solid keeps this from counting. How much of it would form wasn't calculated. In the model all sites are alike, and each fragment and top has the best place that was found, so on this face every site can act as the step's edge, and the terraces have no paths of their own. MoOBr2 leaves as fast as its vapour pressure in the model allows at 375 °C in r²SCAN+rVV10. That rate is an upper bound, and the pressure can be several powers of ten off, so any etching, onset or end of growth there is unsure. Near or below the simulated amounts of O*, DFT's layers rebuild the face or react, so their saturation is unsure, and a real face may go on reacting.", "rev-vdW-DF2": 873.0, "r²SCAN+rVV10": 923.0}, {"member": "MoO2Cl2", "note": "None up to 923 K in optB88-vdW and RPBE. How much of it would form wasn't calculated. In the model all sites are alike, and each fragment and top has the best place that was found, so on this face every site can act as the step's edge, and the terraces have no paths of their own. MoOCl2 leaves as fast as its vapour pressure in the model allows at 350 °C in r²SCAN+rVV10. That rate is an upper bound, and the pressure can be several powers of ten off, so any etching, onset or end of growth there is unsure. Near or below the simulated amounts of O*, DFT's layers rebuild the face or react, so their saturation is unsure, and a real face may go on reacting.", "rev-vdW-DF2": 873.0, "r²SCAN+rVV10": 923.0}, {"member": "MoO2I2", "note": "None up to 923 K in optB88-vdW and RPBE. In RPBE it may lie at a temperature above 673 K whose equations couldn't be integrated. How much of it would form wasn't calculated. In the model all sites are alike, and each fragment and top has the best place that was found, so on this face every site can act as the step's edge, and the terraces have no paths of their own. MoO3 or MoOI2 leaves as fast as its vapour pressure in the model allows at 650 °C in rev-vdW-DF2; 400 to 425 °C in r²SCAN+rVV10. That rate is an upper bound, and the pressure can be several powers of ten off, so any etching, onset or end of growth there is unsure. In rev-vdW-DF2 MoO2I2's dose is over 10,000 times its vapour pressure at 50 to 75 °C, so it would probably just condense there. The model doesn't let it, so any growth there may be false. Near or below the simulated amounts of O*, DFT's layers rebuild the face or react, so their saturation is unsure, and a real face may go on reacting.", "rev-vdW-DF2": 873.0, "r²SCAN+rVV10": 923.0}, {"member": "MoOCl4", "note": "None up to 923 K in rev-vdW-DF2, r²SCAN+rVV10, optB88-vdW and RPBE. In the model all sites are alike, and each fragment and top has the best place that was found, so on this face every site can act as the step's edge, and the terraces have no paths of their own. Up to 400 °C the film is etched as MoOCl3 in only some functionals (225 to 400 °C in RPBE), so that may be their error. Up to 400 °C the film is etched as MoO2Cl2 in only some functionals (200 °C in RPBE), so that may be their error. Near or below the simulated amounts of O*, DFT's layers rebuild the face or react, so their saturation is unsure, and a real face may go on reacting."}]}, {"quantity": "the lowest temperature at which the precursor by itself goes on depositing its metal, or a carbide, nitride, oxide or phosphide of it, in K", "methods_and_checks": ["Our own mean-field simulations of thermal ALD on one face of the film, every 25 °C from 50 to 650 °C, with rate constants from plane-wave DFT: rev-vdW-DF2's structures and vibrations, and each functional's single points. Doses are 10 Pa of the precursor for 2 s and 100 Pa of each co-reactant for 10 s. optB88-vdW is close kin to rev-vdW-DF2, and RPBE has no dispersion, which can give a molecule a false barrier to landing. The model has only the film's own surface and buries free carbon only where a quantity says so, so it can miss the decomposition that ends a real window. It assumes that by-products never return, so that an uphill cycle can run, that a dose of Si or B limits itself, and that just one layer of a compound film can react in a cycle, and mixes freely. It also assumes that H and a co-reactant's own species don't crowd the precursor's, though in DFT's layers they do. Many windows rest on that, so a note gives rev-vdW-DF2's value with shared crowding where it differs. Each cycle has its own list of steps, whose choice can change a carbon-bearing precursor's growth hundreds of times, and decide whether there is any. A full layer can jam, since a step's products need their whole size in it, which can give a false lack of growth. Growth can be very sensitive to those sizes: making one residue 7% smaller cut one cycle's a hundredfold, and giving fragments that differ only in H their own sizes, in place of one, moved some onsets by over 200 K, in several functionals alike. Growth counts as the film's where it's near its composition, the precursor doesn't go on depositing with its residues, and no one foreign solid stays favoured, with over one atom a nm² of its foreign elements on the face, through all the doses (in unlimited growth, the precursor's) of the last cycle, or of most of the last ones where they swing. One usually is after some dose, so a real film may be impure. Growth doesn't count as self-limited where a longer dose of the precursor, or of a co-reactant with Al or Zn, was found to raise the deposit steeply, to several layers. All four functionals put every checked deposition from a halide, a carbonyl or RuO4 too far uphill, by about half of its enthalpy's mean size, so a lack of growth, or etching, may be false even where they agree. This model missed our pass mark against published processes (70% of each outcome right, and temperatures within 50 K, better than guessing their median and 75% in order). So did an earlier version, whose cases guided its changes. It ran at its own doses, on flat faces, and is fitted to no case, but wasn't built blind to any. Growth counted, self-limited or not, at any temperature that the paper tried, unless one foreign solid stayed favoured. The figures are rev-vdW-DF2's. Its new cases are too few for a pass. Of 6 processes that grew the metal, it grew it in 3, but all of those are just old cases with one more dose. In 6 that grew an oxide or a nitride, it grew no metal, but nothing else either. For 7 precursors, its temperatures of decomposition were a mean 219 K from the published ones (42% of the absolute temperature; +162 K with its sign), or 120 K (23%; +40 K) if their carbon can become graphite, against 85 K for guessing their median. Many of the published ones are only upper bounds, and one is disputed. On the old cases, which are no test of the changes, it grew the metal in 19 of the 24 that did (RPBE in 4, and rev-vdW-DF2 in 2 if every adsorbate crowds every other), and wrongly in 3 of the 11 that didn't. It was off by 78 K (16%; +58 K) in 18 lowest reported temperatures of growth, against 47 K for guessing, and by 267 K (50%; +255 K) in 8 of decomposition, or 126 K (24%; +37 K) with graphite, against 86 K. Temperatures outside 50 to 650 °C count as those ends, and without graphite 9 of the 15 precursors didn't decompose below 650 °C. Most of the processes that grew the metal burn the ligands of Ru, Rh or Ir, and none confirms the model's growth from a chloride, or of a silicide or an aluminide. The model also missed our pass mark on published processes for Co, Cu, Ni, Pt, W and four nitrides, with no silicide or aluminide among them. They were listed beforehand, but the model was then changed after runs on closely related cycles, and a few weren't calculated. In rev-vdW-DF2 it grew the metal in 13 of 15 that did (7 if every adsorbate crowds every other, and 4 in RPBE), though two of those were only a Cu precursor's own decomposition. The count stayed at 13 until more of nitrogen's steps were added, which made it 14, but that came after these results had been seen, so the gain is no test. It grew the metal in just 2 of 12 more that had been set aside as poorer tests. It grew a conducting nitride in 2 of 10 that did, and only from 450 °C. Of 28 that gave an oxide, another nitride or nothing, it wrongly grew the conductor in 11 (4 with that crowding), and nothing in 14. With O₂ or O₃ as the only co-reactant, all 12 processes of Co, Cu, Ni and W really gave oxides, but it gave the metal in 7. It was off by a mean 122 K (23% of the absolute temperature; +89 K with its sign) in 11 lowest reported temperatures of growth, most of all on the nitrides, against 79 K for guessing their median. In 11 temperatures of decomposition, many only bounds and none on Cu or Ni, it was off by 264 K (51%; +264 K), or 135 K (26%; +84 K) with graphite, against 66 K. Those figures count as 650 °C the 2 that didn't grow below that, and the 7 that didn't decompose (1 with graphite)."], "members": [{"member": "Mo((CH3)3CN)2(N(CH3)2)2", "note": "No temperature can be given in rev-vdW-DF2, r²SCAN+rVV10, optB88-vdW and RPBE. In the model all sites are alike, and each fragment and top has the best place that was found, so on this face every site can act as the step's edge, and the terraces have no paths of their own. The precursor's carbon has no sink in the model's main runs, so any that stays shuts the face, and limits the growth by assumption. A lack of deposition by the precursor alone, or a window's upper end, is therefore no sign that it's stable. In the other limit, if its carbon can also become graphite with no barrier, which may be too easy, the precursor alone first goes on depositing at 325 °C in rev-vdW-DF2. Only bare C atoms and chains become graphite, so any other fragments can jam the face, and delay that by over 100 K. Near or below the simulated amounts of C*, DFT's layers rebuild the face or react, so their saturation is unsure, and a real face may go on reacting."}, {"member": "Mo(C6H6)2", "note": "No temperature can be given in rev-vdW-DF2 and r²SCAN+rVV10. In the model all sites are alike, and each fragment and top has the best place that was found, so on this face every site can act as the step's edge, and the terraces have no paths of their own. As the precursor lands, a ligand already lets go of much of its hold on the metal, so its binding includes that, and its first barriers aren't those of the whole molecule. Whether a search finds such a form is partly chance, and can make similar precursors' binding differ by over 2 eV. The precursor's carbon has no sink in the model's main runs, so any that stays shuts the face, and limits the growth by assumption. A lack of deposition by the precursor alone, or a window's upper end, is therefore no sign that it's stable. In the other limit, if its carbon can also become graphite with no barrier, which may be too easy, the precursor alone first goes on depositing at 150 °C in rev-vdW-DF2. Only bare C atoms and chains become graphite, so any other fragments can jam the face, and delay that by over 100 K. Near or below the simulated amounts of C*, DFT's layers rebuild the face or react, so their saturation is unsure, and a real face may go on reacting."}, {"member": "Mo(CH2CHCH2)Cp(CO)2", "note": "No temperature can be given in rev-vdW-DF2, r²SCAN+rVV10, optB88-vdW and RPBE. In the model all sites are alike, and each fragment and top has the best place that was found, so on this face every site can act as the step's edge, and the terraces have no paths of their own. As the precursor lands, a ligand already lets go of much of its hold on the metal, so its binding includes that, and its first barriers aren't those of the whole molecule. Whether a search finds such a form is partly chance, and can make similar precursors' binding differ by over 2 eV. The precursor's carbon has no sink in the model's main runs, so any that stays shuts the face, and limits the growth by assumption. A lack of deposition by the precursor alone, or a window's upper end, is therefore no sign that it's stable. In the other limit, if its carbon can also become graphite with no barrier, which may be too easy, the precursor alone first goes on depositing at 150 °C in rev-vdW-DF2. Only bare C atoms and chains become graphite, so any other fragments can jam the face, and delay that by over 100 K. Near or below the simulated amounts of C*, DFT's layers rebuild the face or react, so their saturation is unsure, and a real face may go on reacting."}, {"member": "Mo(CO)6", "note": "Perhaps lower in RPBE. In the model all sites are alike, and each fragment and top has the best place that was found, so on this face every site can act as the step's edge, and the terraces have no paths of their own. The precursor's carbon has no sink in the model's main runs, so any that stays shuts the face, and limits the growth by assumption. A lack of deposition by the precursor alone, or a window's upper end, is therefore no sign that it's stable. In the other limit, if its carbon can also become graphite with no barrier, which may be too easy, the precursor alone first goes on depositing at 100 °C in rev-vdW-DF2. Only bare C atoms and chains become graphite, so any other fragments can jam the face, and delay that by over 100 K. Near or below the simulated amounts of C*, DFT's layers rebuild the face or react, so their saturation is unsure, and a real face may go on reacting."}, {"member": "Mo(N(CH3)2)4", "note": "No temperature can be given in rev-vdW-DF2, r²SCAN+rVV10, optB88-vdW and RPBE. In the model all sites are alike, and each fragment and top has the best place that was found, so on this face every site can act as the step's edge, and the terraces have no paths of their own. The precursor's carbon has no sink in the model's main runs, so any that stays shuts the face, and limits the growth by assumption. A lack of deposition by the precursor alone, or a window's upper end, is therefore no sign that it's stable. In the other limit, if its carbon can also become graphite with no barrier, which may be too easy, the precursor alone first goes on depositing at 300 °C in rev-vdW-DF2. Only bare C atoms and chains become graphite, so any other fragments can jam the face, and delay that by over 100 K. Near or below the simulated amounts of C*, DFT's layers rebuild the face or react, so their saturation is unsure, and a real face may go on reacting."}, {"member": "Mo(PhEt)2", "note": "No temperature can be given in rev-vdW-DF2 and r²SCAN+rVV10. Perhaps lower in RPBE. In the model all sites are alike, and each fragment and top has the best place that was found, so on this face every site can act as the step's edge, and the terraces have no paths of their own. As the precursor lands, a ligand already lets go of much of its hold on the metal, so its binding includes that, and its first barriers aren't those of the whole molecule. Whether a search finds such a form is partly chance, and can make similar precursors' binding differ by over 2 eV. The precursor's carbon has no sink in the model's main runs, so any that stays shuts the face, and limits the growth by assumption. A lack of deposition by the precursor alone, or a window's upper end, is therefore no sign that it's stable. Only bare C atoms and chains become graphite, so any other fragments can jam the face, and delay that by over 100 K. Near or below the simulated amounts of C*, DFT's layers rebuild the face or react, so their saturation is unsure, and a real face may go on reacting."}, {"member": "MoCl4", "note": "None up to 923 K in rev-vdW-DF2, r²SCAN+rVV10, optB88-vdW and RPBE. Its outcome depends on steps whose tops weren't found. In the model all sites are alike, and each fragment and top has the best place that was found, so on this face every site can act as the step's edge, and the terraces have no paths of their own."}, {"member": "MoCl5", "note": "None up to 923 K in rev-vdW-DF2, r²SCAN+rVV10, optB88-vdW and RPBE. Its outcome depends on steps whose tops weren't found. In the model all sites are alike, and each fragment and top has the best place that was found, so on this face every site can act as the step's edge, and the terraces have no paths of their own."}, {"member": "MoCp(CO)2(NO)", "note": "No temperature can be given in rev-vdW-DF2, r²SCAN+rVV10, optB88-vdW and RPBE. In the model all sites are alike, and each fragment and top has the best place that was found, so on this face every site can act as the step's edge, and the terraces have no paths of their own. The precursor's carbon has no sink in the model's main runs, so any that stays shuts the face, and limits the growth by assumption. A lack of deposition by the precursor alone, or a window's upper end, is therefore no sign that it's stable. In the other limit, if its carbon can also become graphite with no barrier, which may be too easy, the precursor alone first goes on depositing at 525 °C in rev-vdW-DF2. Only bare C atoms and chains become graphite, so any other fragments can jam the face, and delay that by over 100 K. Near or below the simulated amounts of C*, DFT's layers rebuild the face or react, so their saturation is unsure, and a real face may go on reacting."}, {"member": "MoF6", "note": "None up to 923 K in rev-vdW-DF2, r²SCAN+rVV10, optB88-vdW and RPBE. In the model all sites are alike, and each fragment and top has the best place that was found, so on this face every site can act as the step's edge, and the terraces have no paths of their own."}, {"member": "MoH2Cp2", "note": "No temperature can be given in rev-vdW-DF2, r²SCAN+rVV10, optB88-vdW and RPBE. In the model all sites are alike, and each fragment and top has the best place that was found, so on this face every site can act as the step's edge, and the terraces have no paths of their own. As the precursor lands, a ligand already lets go of much of its hold on the metal, so its binding includes that, and its first barriers aren't those of the whole molecule. Whether a search finds such a form is partly chance, and can make similar precursors' binding differ by over 2 eV. The precursor's carbon has no sink in the model's main runs, so any that stays shuts the face, and limits the growth by assumption. A lack of deposition by the precursor alone, or a window's upper end, is therefore no sign that it's stable. In the other limit, if its carbon can also become graphite with no barrier, which may be too easy, the precursor alone first goes on depositing at 150 °C in rev-vdW-DF2. Only bare C atoms and chains become graphite, so any other fragments can jam the face, and delay that by over 100 K. Near or below the simulated amounts of C*, DFT's layers rebuild the face or react, so their saturation is unsure, and a real face may go on reacting."}, {"member": "MoO2(acac)2", "note": "No temperature can be given in rev-vdW-DF2, r²SCAN+rVV10, optB88-vdW and RPBE. In the model all sites are alike, and each fragment and top has the best place that was found, so on this face every site can act as the step's edge, and the terraces have no paths of their own. As the precursor lands, a ligand already lets go of much of its hold on the metal, so its binding includes that, and its first barriers aren't those of the whole molecule. Whether a search finds such a form is partly chance, and can make similar precursors' binding differ by over 2 eV. The precursor's carbon has no sink in the model's main runs, so any that stays shuts the face, and limits the growth by assumption. A lack of deposition by the precursor alone, or a window's upper end, is therefore no sign that it's stable. In the other limit, if its carbon can also become graphite with no barrier, which may be too easy, the precursor alone first goes on depositing at 500 °C in rev-vdW-DF2. Only bare C atoms and chains become graphite, so any other fragments can jam the face, and delay that by over 100 K. Near or below the simulated amounts of C*, DFT's layers rebuild the face or react, so their saturation is unsure, and a real face may go on reacting."}, {"member": "MoO2Br2", "note": "None up to 923 K in rev-vdW-DF2, r²SCAN+rVV10, optB88-vdW and RPBE. In the model all sites are alike, and each fragment and top has the best place that was found, so on this face every site can act as the step's edge, and the terraces have no paths of their own. Near or below the simulated amounts of O*, DFT's layers rebuild the face or react, so their saturation is unsure, and a real face may go on reacting."}, {"member": "MoO2Cl2", "note": "None up to 923 K in rev-vdW-DF2, r²SCAN+rVV10, optB88-vdW and RPBE. In the model all sites are alike, and each fragment and top has the best place that was found, so on this face every site can act as the step's edge, and the terraces have no paths of their own. Near or below the simulated amounts of O*, DFT's layers rebuild the face or react, so their saturation is unsure, and a real face may go on reacting."}, {"member": "MoO2I2", "note": "None up to 923 K in r²SCAN+rVV10 and RPBE. In RPBE it may lie at a temperature above 673 K whose equations couldn't be integrated. In the model all sites are alike, and each fragment and top has the best place that was found, so on this face every site can act as the step's edge, and the terraces have no paths of their own. MoO3 leaves as fast as its vapour pressure in the model allows at 650 °C in rev-vdW-DF2. That rate is an upper bound, and the pressure can be several powers of ten off, so any etching, onset or end of growth there is unsure. In rev-vdW-DF2 MoO2I2's dose is over 10,000 times its vapour pressure at 50 to 75 °C, so it would probably just condense there. The model doesn't let it, so any growth there may be false. Near or below the simulated amounts of O*, DFT's layers rebuild the face or react, so their saturation is unsure, and a real face may go on reacting."}, {"member": "MoOCl4", "note": "None up to 923 K in rev-vdW-DF2, r²SCAN+rVV10, optB88-vdW and RPBE. In the model all sites are alike, and each fragment and top has the best place that was found, so on this face every site can act as the step's edge, and the terraces have no paths of their own. Near or below the simulated amounts of O*, DFT's layers rebuild the face or react, so their saturation is unsure, and a real face may go on reacting."}]}, {"quantity": "the lowest temperature at which one dose of the precursor by itself leaves a C atom a nm² in broken ligands, in K", "methods_and_checks": ["Our own mean-field simulations of thermal ALD on one face of the film, every 25 °C from 50 to 650 °C, with rate constants from plane-wave DFT: rev-vdW-DF2's structures and vibrations, and each functional's single points. Doses are 10 Pa of the precursor for 2 s and 100 Pa of each co-reactant for 10 s. optB88-vdW is close kin to rev-vdW-DF2, and RPBE has no dispersion, which can give a molecule a false barrier to landing. The model has only the film's own surface and buries free carbon only where a quantity says so, so it can miss the decomposition that ends a real window. It assumes that by-products never return, so that an uphill cycle can run, that a dose of Si or B limits itself, and that just one layer of a compound film can react in a cycle, and mixes freely. It also assumes that H and a co-reactant's own species don't crowd the precursor's, though in DFT's layers they do. Many windows rest on that, so a note gives rev-vdW-DF2's value with shared crowding where it differs. Each cycle has its own list of steps, whose choice can change a carbon-bearing precursor's growth hundreds of times, and decide whether there is any. A full layer can jam, since a step's products need their whole size in it, which can give a false lack of growth. Growth can be very sensitive to those sizes: making one residue 7% smaller cut one cycle's a hundredfold, and giving fragments that differ only in H their own sizes, in place of one, moved some onsets by over 200 K, in several functionals alike. Growth counts as the film's where it's near its composition, the precursor doesn't go on depositing with its residues, and no one foreign solid stays favoured, with over one atom a nm² of its foreign elements on the face, through all the doses (in unlimited growth, the precursor's) of the last cycle, or of most of the last ones where they swing. One usually is after some dose, so a real film may be impure. Growth doesn't count as self-limited where a longer dose of the precursor, or of a co-reactant with Al or Zn, was found to raise the deposit steeply, to several layers. All four functionals put every checked deposition from a halide, a carbonyl or RuO4 too far uphill, by about half of its enthalpy's mean size, so a lack of growth, or etching, may be false even where they agree. This model missed our pass mark against published processes (70% of each outcome right, and temperatures within 50 K, better than guessing their median and 75% in order). So did an earlier version, whose cases guided its changes. It ran at its own doses, on flat faces, and is fitted to no case, but wasn't built blind to any. Growth counted, self-limited or not, at any temperature that the paper tried, unless one foreign solid stayed favoured. The figures are rev-vdW-DF2's. Its new cases are too few for a pass. Of 6 processes that grew the metal, it grew it in 3, but all of those are just old cases with one more dose. In 6 that grew an oxide or a nitride, it grew no metal, but nothing else either. For 7 precursors, its temperatures of decomposition were a mean 219 K from the published ones (42% of the absolute temperature; +162 K with its sign), or 120 K (23%; +40 K) if their carbon can become graphite, against 85 K for guessing their median. Many of the published ones are only upper bounds, and one is disputed. On the old cases, which are no test of the changes, it grew the metal in 19 of the 24 that did (RPBE in 4, and rev-vdW-DF2 in 2 if every adsorbate crowds every other), and wrongly in 3 of the 11 that didn't. It was off by 78 K (16%; +58 K) in 18 lowest reported temperatures of growth, against 47 K for guessing, and by 267 K (50%; +255 K) in 8 of decomposition, or 126 K (24%; +37 K) with graphite, against 86 K. Temperatures outside 50 to 650 °C count as those ends, and without graphite 9 of the 15 precursors didn't decompose below 650 °C. Most of the processes that grew the metal burn the ligands of Ru, Rh or Ir, and none confirms the model's growth from a chloride, or of a silicide or an aluminide. The model also missed our pass mark on published processes for Co, Cu, Ni, Pt, W and four nitrides, with no silicide or aluminide among them. They were listed beforehand, but the model was then changed after runs on closely related cycles, and a few weren't calculated. In rev-vdW-DF2 it grew the metal in 13 of 15 that did (7 if every adsorbate crowds every other, and 4 in RPBE), though two of those were only a Cu precursor's own decomposition. The count stayed at 13 until more of nitrogen's steps were added, which made it 14, but that came after these results had been seen, so the gain is no test. It grew the metal in just 2 of 12 more that had been set aside as poorer tests. It grew a conducting nitride in 2 of 10 that did, and only from 450 °C. Of 28 that gave an oxide, another nitride or nothing, it wrongly grew the conductor in 11 (4 with that crowding), and nothing in 14. With O₂ or O₃ as the only co-reactant, all 12 processes of Co, Cu, Ni and W really gave oxides, but it gave the metal in 7. It was off by a mean 122 K (23% of the absolute temperature; +89 K with its sign) in 11 lowest reported temperatures of growth, most of all on the nitrides, against 79 K for guessing their median. In 11 temperatures of decomposition, many only bounds and none on Cu or Ni, it was off by 264 K (51%; +264 K), or 135 K (26%; +84 K) with graphite, against 66 K. Those figures count as 650 °C the 2 that didn't grow below that, and the 7 that didn't decompose (1 with graphite)."], "members": [{"member": "Mo((CH3)3CN)2(N(CH3)2)2", "note": "Perhaps lower in rev-vdW-DF2, r²SCAN+rVV10, optB88-vdW and RPBE. In the model all sites are alike, and each fragment and top has the best place that was found, so on this face every site can act as the step's edge, and the terraces have no paths of their own. The precursor's carbon has no sink in the model's main runs, so any that stays shuts the face, and limits the growth by assumption. A lack of deposition by the precursor alone, or a window's upper end, is therefore no sign that it's stable. In the other limit, if its carbon can also become graphite with no barrier, which may be too easy, the precursor alone first goes on depositing at 325 °C in rev-vdW-DF2. Only bare C atoms and chains become graphite, so any other fragments can jam the face, and delay that by over 100 K. Near or below the simulated amounts of C*, DFT's layers rebuild the face or react, so their saturation is unsure, and a real face may go on reacting."}, {"member": "Mo(C6H6)2", "note": "Perhaps lower in rev-vdW-DF2, r²SCAN+rVV10, optB88-vdW and RPBE. In the model all sites are alike, and each fragment and top has the best place that was found, so on this face every site can act as the step's edge, and the terraces have no paths of their own. As the precursor lands, a ligand already lets go of much of its hold on the metal, so its binding includes that, and its first barriers aren't those of the whole molecule. Whether a search finds such a form is partly chance, and can make similar precursors' binding differ by over 2 eV. The precursor's carbon has no sink in the model's main runs, so any that stays shuts the face, and limits the growth by assumption. A lack of deposition by the precursor alone, or a window's upper end, is therefore no sign that it's stable. In the other limit, if its carbon can also become graphite with no barrier, which may be too easy, the precursor alone first goes on depositing at 150 °C in rev-vdW-DF2. Only bare C atoms and chains become graphite, so any other fragments can jam the face, and delay that by over 100 K. Near or below the simulated amounts of C*, DFT's layers rebuild the face or react, so their saturation is unsure, and a real face may go on reacting."}, {"member": "Mo(CH2CHCH2)Cp(CO)2", "note": "Perhaps lower in rev-vdW-DF2, r²SCAN+rVV10, optB88-vdW and RPBE. In the model all sites are alike, and each fragment and top has the best place that was found, so on this face every site can act as the step's edge, and the terraces have no paths of their own. As the precursor lands, a ligand already lets go of much of its hold on the metal, so its binding includes that, and its first barriers aren't those of the whole molecule. Whether a search finds such a form is partly chance, and can make similar precursors' binding differ by over 2 eV. The precursor's carbon has no sink in the model's main runs, so any that stays shuts the face, and limits the growth by assumption. A lack of deposition by the precursor alone, or a window's upper end, is therefore no sign that it's stable. In the other limit, if its carbon can also become graphite with no barrier, which may be too easy, the precursor alone first goes on depositing at 150 °C in rev-vdW-DF2. Only bare C atoms and chains become graphite, so any other fragments can jam the face, and delay that by over 100 K. Near or below the simulated amounts of C*, DFT's layers rebuild the face or react, so their saturation is unsure, and a real face may go on reacting."}, {"member": "Mo(CO)6", "note": "Perhaps lower in RPBE. In the model all sites are alike, and each fragment and top has the best place that was found, so on this face every site can act as the step's edge, and the terraces have no paths of their own. The precursor's carbon has no sink in the model's main runs, so any that stays shuts the face, and limits the growth by assumption. A lack of deposition by the precursor alone, or a window's upper end, is therefore no sign that it's stable. In the other limit, if its carbon can also become graphite with no barrier, which may be too easy, the precursor alone first goes on depositing at 100 °C in rev-vdW-DF2. Only bare C atoms and chains become graphite, so any other fragments can jam the face, and delay that by over 100 K. Near or below the simulated amounts of C*, DFT's layers rebuild the face or react, so their saturation is unsure, and a real face may go on reacting.", "rev-vdW-DF2": 348.0, "optB88-vdW": 348.0}, {"member": "Mo(N(CH3)2)4", "note": "Perhaps lower in rev-vdW-DF2, r²SCAN+rVV10, optB88-vdW and RPBE. In the model all sites are alike, and each fragment and top has the best place that was found, so on this face every site can act as the step's edge, and the terraces have no paths of their own. The precursor's carbon has no sink in the model's main runs, so any that stays shuts the face, and limits the growth by assumption. A lack of deposition by the precursor alone, or a window's upper end, is therefore no sign that it's stable. In the other limit, if its carbon can also become graphite with no barrier, which may be too easy, the precursor alone first goes on depositing at 300 °C in rev-vdW-DF2. Only bare C atoms and chains become graphite, so any other fragments can jam the face, and delay that by over 100 K. Near or below the simulated amounts of C*, DFT's layers rebuild the face or react, so their saturation is unsure, and a real face may go on reacting."}, {"member": "Mo(PhEt)2", "note": "Perhaps lower in RPBE. In the model all sites are alike, and each fragment and top has the best place that was found, so on this face every site can act as the step's edge, and the terraces have no paths of their own. As the precursor lands, a ligand already lets go of much of its hold on the metal, so its binding includes that, and its first barriers aren't those of the whole molecule. Whether a search finds such a form is partly chance, and can make similar precursors' binding differ by over 2 eV. The precursor's carbon has no sink in the model's main runs, so any that stays shuts the face, and limits the growth by assumption. A lack of deposition by the precursor alone, or a window's upper end, is therefore no sign that it's stable. Only bare C atoms and chains become graphite, so any other fragments can jam the face, and delay that by over 100 K. Near or below the simulated amounts of C*, DFT's layers rebuild the face or react, so their saturation is unsure, and a real face may go on reacting."}, {"member": "MoCp(CO)2(NO)", "note": "Perhaps lower in rev-vdW-DF2, r²SCAN+rVV10 and optB88-vdW. In the model all sites are alike, and each fragment and top has the best place that was found, so on this face every site can act as the step's edge, and the terraces have no paths of their own. The precursor's carbon has no sink in the model's main runs, so any that stays shuts the face, and limits the growth by assumption. A lack of deposition by the precursor alone, or a window's upper end, is therefore no sign that it's stable. In the other limit, if its carbon can also become graphite with no barrier, which may be too easy, the precursor alone first goes on depositing at 525 °C in rev-vdW-DF2. Only bare C atoms and chains become graphite, so any other fragments can jam the face, and delay that by over 100 K. Near or below the simulated amounts of C*, DFT's layers rebuild the face or react, so their saturation is unsure, and a real face may go on reacting."}, {"member": "MoH2Cp2", "note": "Perhaps lower in rev-vdW-DF2, r²SCAN+rVV10, optB88-vdW and RPBE. In the model all sites are alike, and each fragment and top has the best place that was found, so on this face every site can act as the step's edge, and the terraces have no paths of their own. As the precursor lands, a ligand already lets go of much of its hold on the metal, so its binding includes that, and its first barriers aren't those of the whole molecule. Whether a search finds such a form is partly chance, and can make similar precursors' binding differ by over 2 eV. The precursor's carbon has no sink in the model's main runs, so any that stays shuts the face, and limits the growth by assumption. A lack of deposition by the precursor alone, or a window's upper end, is therefore no sign that it's stable. In the other limit, if its carbon can also become graphite with no barrier, which may be too easy, the precursor alone first goes on depositing at 150 °C in rev-vdW-DF2. Only bare C atoms and chains become graphite, so any other fragments can jam the face, and delay that by over 100 K. Near or below the simulated amounts of C*, DFT's layers rebuild the face or react, so their saturation is unsure, and a real face may go on reacting."}, {"member": "MoO2(acac)2", "note": "Perhaps lower in rev-vdW-DF2, r²SCAN+rVV10, optB88-vdW and RPBE. In the model all sites are alike, and each fragment and top has the best place that was found, so on this face every site can act as the step's edge, and the terraces have no paths of their own. As the precursor lands, a ligand already lets go of much of its hold on the metal, so its binding includes that, and its first barriers aren't those of the whole molecule. Whether a search finds such a form is partly chance, and can make similar precursors' binding differ by over 2 eV. The precursor's carbon has no sink in the model's main runs, so any that stays shuts the face, and limits the growth by assumption. A lack of deposition by the precursor alone, or a window's upper end, is therefore no sign that it's stable. In the other limit, if its carbon can also become graphite with no barrier, which may be too easy, the precursor alone first goes on depositing at 500 °C in rev-vdW-DF2. Only bare C atoms and chains become graphite, so any other fragments can jam the face, and delay that by over 100 K. Near or below the simulated amounts of C*, DFT's layers rebuild the face or react, so their saturation is unsure, and a real face may go on reacting."}]}, {"quantity": "the lowest temperature at which the precursor by itself goes on depositing if its carbon can also become graphite with no barrier, in K", "methods_and_checks": ["Our own mean-field simulations of thermal ALD on one face of the film, every 25 °C from 50 to 650 °C, with rate constants from plane-wave DFT: rev-vdW-DF2's structures and vibrations, and each functional's single points. Doses are 10 Pa of the precursor for 2 s and 100 Pa of each co-reactant for 10 s. optB88-vdW is close kin to rev-vdW-DF2, and RPBE has no dispersion, which can give a molecule a false barrier to landing. The model has only the film's own surface and buries free carbon only where a quantity says so, so it can miss the decomposition that ends a real window. It assumes that by-products never return, so that an uphill cycle can run, that a dose of Si or B limits itself, and that just one layer of a compound film can react in a cycle, and mixes freely. It also assumes that H and a co-reactant's own species don't crowd the precursor's, though in DFT's layers they do. Many windows rest on that, so a note gives rev-vdW-DF2's value with shared crowding where it differs. Each cycle has its own list of steps, whose choice can change a carbon-bearing precursor's growth hundreds of times, and decide whether there is any. A full layer can jam, since a step's products need their whole size in it, which can give a false lack of growth. Growth can be very sensitive to those sizes: making one residue 7% smaller cut one cycle's a hundredfold, and giving fragments that differ only in H their own sizes, in place of one, moved some onsets by over 200 K, in several functionals alike. Growth counts as the film's where it's near its composition, the precursor doesn't go on depositing with its residues, and no one foreign solid stays favoured, with over one atom a nm² of its foreign elements on the face, through all the doses (in unlimited growth, the precursor's) of the last cycle, or of most of the last ones where they swing. One usually is after some dose, so a real film may be impure. Growth doesn't count as self-limited where a longer dose of the precursor, or of a co-reactant with Al or Zn, was found to raise the deposit steeply, to several layers. All four functionals put every checked deposition from a halide, a carbonyl or RuO4 too far uphill, by about half of its enthalpy's mean size, so a lack of growth, or etching, may be false even where they agree. This model missed our pass mark against published processes (70% of each outcome right, and temperatures within 50 K, better than guessing their median and 75% in order). So did an earlier version, whose cases guided its changes. It ran at its own doses, on flat faces, and is fitted to no case, but wasn't built blind to any. Growth counted, self-limited or not, at any temperature that the paper tried, unless one foreign solid stayed favoured. The figures are rev-vdW-DF2's. Its new cases are too few for a pass. Of 6 processes that grew the metal, it grew it in 3, but all of those are just old cases with one more dose. In 6 that grew an oxide or a nitride, it grew no metal, but nothing else either. For 7 precursors, its temperatures of decomposition were a mean 219 K from the published ones (42% of the absolute temperature; +162 K with its sign), or 120 K (23%; +40 K) if their carbon can become graphite, against 85 K for guessing their median. Many of the published ones are only upper bounds, and one is disputed. On the old cases, which are no test of the changes, it grew the metal in 19 of the 24 that did (RPBE in 4, and rev-vdW-DF2 in 2 if every adsorbate crowds every other), and wrongly in 3 of the 11 that didn't. It was off by 78 K (16%; +58 K) in 18 lowest reported temperatures of growth, against 47 K for guessing, and by 267 K (50%; +255 K) in 8 of decomposition, or 126 K (24%; +37 K) with graphite, against 86 K. Temperatures outside 50 to 650 °C count as those ends, and without graphite 9 of the 15 precursors didn't decompose below 650 °C. Most of the processes that grew the metal burn the ligands of Ru, Rh or Ir, and none confirms the model's growth from a chloride, or of a silicide or an aluminide. The model also missed our pass mark on published processes for Co, Cu, Ni, Pt, W and four nitrides, with no silicide or aluminide among them. They were listed beforehand, but the model was then changed after runs on closely related cycles, and a few weren't calculated. In rev-vdW-DF2 it grew the metal in 13 of 15 that did (7 if every adsorbate crowds every other, and 4 in RPBE), though two of those were only a Cu precursor's own decomposition. The count stayed at 13 until more of nitrogen's steps were added, which made it 14, but that came after these results had been seen, so the gain is no test. It grew the metal in just 2 of 12 more that had been set aside as poorer tests. It grew a conducting nitride in 2 of 10 that did, and only from 450 °C. Of 28 that gave an oxide, another nitride or nothing, it wrongly grew the conductor in 11 (4 with that crowding), and nothing in 14. With O₂ or O₃ as the only co-reactant, all 12 processes of Co, Cu, Ni and W really gave oxides, but it gave the metal in 7. It was off by a mean 122 K (23% of the absolute temperature; +89 K with its sign) in 11 lowest reported temperatures of growth, most of all on the nitrides, against 79 K for guessing their median. In 11 temperatures of decomposition, many only bounds and none on Cu or Ni, it was off by 264 K (51%; +264 K), or 135 K (26%; +84 K) with graphite, against 66 K. Those figures count as 650 °C the 2 that didn't grow below that, and the 7 that didn't decompose (1 with graphite)."], "members": [{"member": "Mo((CH3)3CN)2(N(CH3)2)2", "note": "No temperature can be given in RPBE. With shared crowding, 573 K. In the model all sites are alike, and each fragment and top has the best place that was found, so on this face every site can act as the step's edge, and the terraces have no paths of their own. The precursor's carbon has no sink in the model's main runs, so any that stays shuts the face, and limits the growth by assumption. A lack of deposition by the precursor alone, or a window's upper end, is therefore no sign that it's stable. In the other limit, if its carbon can also become graphite with no barrier, which may be too easy, the precursor alone first goes on depositing at 325 °C in rev-vdW-DF2. Only bare C atoms and chains become graphite, so any other fragments can jam the face, and delay that by over 100 K. Near or below the simulated amounts of C*, DFT's layers rebuild the face or react, so their saturation is unsure, and a real face may go on reacting.", "rev-vdW-DF2": 598.0, "r²SCAN+rVV10": 598.0, "optB88-vdW": 598.0}, {"member": "Mo(C6H6)2", "note": "In the model all sites are alike, and each fragment and top has the best place that was found, so on this face every site can act as the step's edge, and the terraces have no paths of their own. As the precursor lands, a ligand already lets go of much of its hold on the metal, so its binding includes that, and its first barriers aren't those of the whole molecule. Whether a search finds such a form is partly chance, and can make similar precursors' binding differ by over 2 eV. The precursor's carbon has no sink in the model's main runs, so any that stays shuts the face, and limits the growth by assumption. A lack of deposition by the precursor alone, or a window's upper end, is therefore no sign that it's stable. In the other limit, if its carbon can also become graphite with no barrier, which may be too easy, the precursor alone first goes on depositing at 150 °C in rev-vdW-DF2. Only bare C atoms and chains become graphite, so any other fragments can jam the face, and delay that by over 100 K. Near or below the simulated amounts of C*, DFT's layers rebuild the face or react, so their saturation is unsure, and a real face may go on reacting.", "r²SCAN+rVV10": 473.0}, {"member": "Mo(CH2CHCH2)Cp(CO)2", "note": "In the model all sites are alike, and each fragment and top has the best place that was found, so on this face every site can act as the step's edge, and the terraces have no paths of their own. As the precursor lands, a ligand already lets go of much of its hold on the metal, so its binding includes that, and its first barriers aren't those of the whole molecule. Whether a search finds such a form is partly chance, and can make similar precursors' binding differ by over 2 eV. The precursor's carbon has no sink in the model's main runs, so any that stays shuts the face, and limits the growth by assumption. A lack of deposition by the precursor alone, or a window's upper end, is therefore no sign that it's stable. In the other limit, if its carbon can also become graphite with no barrier, which may be too easy, the precursor alone first goes on depositing at 150 °C in rev-vdW-DF2. Only bare C atoms and chains become graphite, so any other fragments can jam the face, and delay that by over 100 K. Near or below the simulated amounts of C*, DFT's layers rebuild the face or react, so their saturation is unsure, and a real face may go on reacting."}, {"member": "Mo(CO)6", "note": "Perhaps lower in RPBE. In the model all sites are alike, and each fragment and top has the best place that was found, so on this face every site can act as the step's edge, and the terraces have no paths of their own. The precursor's carbon has no sink in the model's main runs, so any that stays shuts the face, and limits the growth by assumption. A lack of deposition by the precursor alone, or a window's upper end, is therefore no sign that it's stable. In the other limit, if its carbon can also become graphite with no barrier, which may be too easy, the precursor alone first goes on depositing at 100 °C in rev-vdW-DF2. Only bare C atoms and chains become graphite, so any other fragments can jam the face, and delay that by over 100 K. Near or below the simulated amounts of C*, DFT's layers rebuild the face or react, so their saturation is unsure, and a real face may go on reacting."}, {"member": "Mo(N(CH3)2)4", "note": "No temperature can be given in RPBE. In the model all sites are alike, and each fragment and top has the best place that was found, so on this face every site can act as the step's edge, and the terraces have no paths of their own. The precursor's carbon has no sink in the model's main runs, so any that stays shuts the face, and limits the growth by assumption. A lack of deposition by the precursor alone, or a window's upper end, is therefore no sign that it's stable. In the other limit, if its carbon can also become graphite with no barrier, which may be too easy, the precursor alone first goes on depositing at 300 °C in rev-vdW-DF2. Only bare C atoms and chains become graphite, so any other fragments can jam the face, and delay that by over 100 K. Near or below the simulated amounts of C*, DFT's layers rebuild the face or react, so their saturation is unsure, and a real face may go on reacting.", "rev-vdW-DF2": 573.0, "r²SCAN+rVV10": 573.0, "optB88-vdW": 573.0}, {"member": "Mo(PhEt)2", "note": "Perhaps lower in RPBE. In the model all sites are alike, and each fragment and top has the best place that was found, so on this face every site can act as the step's edge, and the terraces have no paths of their own. As the precursor lands, a ligand already lets go of much of its hold on the metal, so its binding includes that, and its first barriers aren't those of the whole molecule. Whether a search finds such a form is partly chance, and can make similar precursors' binding differ by over 2 eV. The precursor's carbon has no sink in the model's main runs, so any that stays shuts the face, and limits the growth by assumption. A lack of deposition by the precursor alone, or a window's upper end, is therefore no sign that it's stable. Only bare C atoms and chains become graphite, so any other fragments can jam the face, and delay that by over 100 K. Near or below the simulated amounts of C*, DFT's layers rebuild the face or react, so their saturation is unsure, and a real face may go on reacting."}, {"member": "MoCp(CO)2(NO)", "note": "In the model all sites are alike, and each fragment and top has the best place that was found, so on this face every site can act as the step's edge, and the terraces have no paths of their own. The precursor's carbon has no sink in the model's main runs, so any that stays shuts the face, and limits the growth by assumption. A lack of deposition by the precursor alone, or a window's upper end, is therefore no sign that it's stable. In the other limit, if its carbon can also become graphite with no barrier, which may be too easy, the precursor alone first goes on depositing at 525 °C in rev-vdW-DF2. Only bare C atoms and chains become graphite, so any other fragments can jam the face, and delay that by over 100 K. Near or below the simulated amounts of C*, DFT's layers rebuild the face or react, so their saturation is unsure, and a real face may go on reacting.", "rev-vdW-DF2": 798.0, "r²SCAN+rVV10": 873.0, "optB88-vdW": 798.0, "RPBE": 673.0}, {"member": "MoH2Cp2", "note": "In the model all sites are alike, and each fragment and top has the best place that was found, so on this face every site can act as the step's edge, and the terraces have no paths of their own. As the precursor lands, a ligand already lets go of much of its hold on the metal, so its binding includes that, and its first barriers aren't those of the whole molecule. Whether a search finds such a form is partly chance, and can make similar precursors' binding differ by over 2 eV. The precursor's carbon has no sink in the model's main runs, so any that stays shuts the face, and limits the growth by assumption. A lack of deposition by the precursor alone, or a window's upper end, is therefore no sign that it's stable. In the other limit, if its carbon can also become graphite with no barrier, which may be too easy, the precursor alone first goes on depositing at 150 °C in rev-vdW-DF2. Only bare C atoms and chains become graphite, so any other fragments can jam the face, and delay that by over 100 K. Near or below the simulated amounts of C*, DFT's layers rebuild the face or react, so their saturation is unsure, and a real face may go on reacting.", "r²SCAN+rVV10": 473.0}, {"member": "MoO2(acac)2", "note": "In the model all sites are alike, and each fragment and top has the best place that was found, so on this face every site can act as the step's edge, and the terraces have no paths of their own. As the precursor lands, a ligand already lets go of much of its hold on the metal, so its binding includes that, and its first barriers aren't those of the whole molecule. Whether a search finds such a form is partly chance, and can make similar precursors' binding differ by over 2 eV. The precursor's carbon has no sink in the model's main runs, so any that stays shuts the face, and limits the growth by assumption. A lack of deposition by the precursor alone, or a window's upper end, is therefore no sign that it's stable. In the other limit, if its carbon can also become graphite with no barrier, which may be too easy, the precursor alone first goes on depositing at 500 °C in rev-vdW-DF2. Only bare C atoms and chains become graphite, so any other fragments can jam the face, and delay that by over 100 K. Near or below the simulated amounts of C*, DFT's layers rebuild the face or react, so their saturation is unsure, and a real face may go on reacting.", "r²SCAN+rVV10": 823.0, "RPBE": 698.0}]}, {"quantity": "the width of the film's window of self-limited growth up to 400 °C, in K (25 for each temperature in it)", "methods_and_checks": ["Our own mean-field simulations of thermal ALD on one face of the film, every 25 °C from 50 to 650 °C, with rate constants from plane-wave DFT: rev-vdW-DF2's structures and vibrations, and each functional's single points. Doses are 10 Pa of the precursor for 2 s and 100 Pa of each co-reactant for 10 s. optB88-vdW is close kin to rev-vdW-DF2, and RPBE has no dispersion, which can give a molecule a false barrier to landing. The model has only the film's own surface and buries free carbon only where a quantity says so, so it can miss the decomposition that ends a real window. It assumes that by-products never return, so that an uphill cycle can run, that a dose of Si or B limits itself, and that just one layer of a compound film can react in a cycle, and mixes freely. It also assumes that H and a co-reactant's own species don't crowd the precursor's, though in DFT's layers they do. Many windows rest on that, so a note gives rev-vdW-DF2's value with shared crowding where it differs. Each cycle has its own list of steps, whose choice can change a carbon-bearing precursor's growth hundreds of times, and decide whether there is any. A full layer can jam, since a step's products need their whole size in it, which can give a false lack of growth. Growth can be very sensitive to those sizes: making one residue 7% smaller cut one cycle's a hundredfold, and giving fragments that differ only in H their own sizes, in place of one, moved some onsets by over 200 K, in several functionals alike. Growth counts as the film's where it's near its composition, the precursor doesn't go on depositing with its residues, and no one foreign solid stays favoured, with over one atom a nm² of its foreign elements on the face, through all the doses (in unlimited growth, the precursor's) of the last cycle, or of most of the last ones where they swing. One usually is after some dose, so a real film may be impure. Growth doesn't count as self-limited where a longer dose of the precursor, or of a co-reactant with Al or Zn, was found to raise the deposit steeply, to several layers. All four functionals put every checked deposition from a halide, a carbonyl or RuO4 too far uphill, by about half of its enthalpy's mean size, so a lack of growth, or etching, may be false even where they agree. This model missed our pass mark against published processes (70% of each outcome right, and temperatures within 50 K, better than guessing their median and 75% in order). So did an earlier version, whose cases guided its changes. It ran at its own doses, on flat faces, and is fitted to no case, but wasn't built blind to any. Growth counted, self-limited or not, at any temperature that the paper tried, unless one foreign solid stayed favoured. The figures are rev-vdW-DF2's. Its new cases are too few for a pass. Of 6 processes that grew the metal, it grew it in 3, but all of those are just old cases with one more dose. In 6 that grew an oxide or a nitride, it grew no metal, but nothing else either. For 7 precursors, its temperatures of decomposition were a mean 219 K from the published ones (42% of the absolute temperature; +162 K with its sign), or 120 K (23%; +40 K) if their carbon can become graphite, against 85 K for guessing their median. Many of the published ones are only upper bounds, and one is disputed. On the old cases, which are no test of the changes, it grew the metal in 19 of the 24 that did (RPBE in 4, and rev-vdW-DF2 in 2 if every adsorbate crowds every other), and wrongly in 3 of the 11 that didn't. It was off by 78 K (16%; +58 K) in 18 lowest reported temperatures of growth, against 47 K for guessing, and by 267 K (50%; +255 K) in 8 of decomposition, or 126 K (24%; +37 K) with graphite, against 86 K. Temperatures outside 50 to 650 °C count as those ends, and without graphite 9 of the 15 precursors didn't decompose below 650 °C. Most of the processes that grew the metal burn the ligands of Ru, Rh or Ir, and none confirms the model's growth from a chloride, or of a silicide or an aluminide. The model also missed our pass mark on published processes for Co, Cu, Ni, Pt, W and four nitrides, with no silicide or aluminide among them. They were listed beforehand, but the model was then changed after runs on closely related cycles, and a few weren't calculated. In rev-vdW-DF2 it grew the metal in 13 of 15 that did (7 if every adsorbate crowds every other, and 4 in RPBE), though two of those were only a Cu precursor's own decomposition. The count stayed at 13 until more of nitrogen's steps were added, which made it 14, but that came after these results had been seen, so the gain is no test. It grew the metal in just 2 of 12 more that had been set aside as poorer tests. It grew a conducting nitride in 2 of 10 that did, and only from 450 °C. Of 28 that gave an oxide, another nitride or nothing, it wrongly grew the conductor in 11 (4 with that crowding), and nothing in 14. With O₂ or O₃ as the only co-reactant, all 12 processes of Co, Cu, Ni and W really gave oxides, but it gave the metal in 7. It was off by a mean 122 K (23% of the absolute temperature; +89 K with its sign) in 11 lowest reported temperatures of growth, most of all on the nitrides, against 79 K for guessing their median. In 11 temperatures of decomposition, many only bounds and none on Cu or Ni, it was off by 264 K (51%; +264 K), or 135 K (26%; +84 K) with graphite, against 66 K. Those figures count as 650 °C the 2 that didn't grow below that, and the 7 that didn't decompose (1 with graphite)."], "members": [{"member": "Mo((CH3)3CN)2(N(CH3)2)2", "note": "In the model all sites are alike, and each fragment and top has the best place that was found, so on this face every site can act as the step's edge, and the terraces have no paths of their own. The precursor's carbon has no sink in the model's main runs, so any that stays shuts the face, and limits the growth by assumption. A lack of deposition by the precursor alone, or a window's upper end, is therefore no sign that it's stable. In the other limit, if its carbon can also become graphite with no barrier, which may be too easy, the precursor alone first goes on depositing at 325 °C in rev-vdW-DF2. Only bare C atoms and chains become graphite, so any other fragments can jam the face, and delay that by over 100 K. Near or below the simulated amounts of C*, DFT's layers rebuild the face or react, so their saturation is unsure, and a real face may go on reacting.", "rev-vdW-DF2": 0.0, "r²SCAN+rVV10": 0.0, "optB88-vdW": 0.0, "RPBE": 0.0}, {"member": "Mo(C6H6)2", "note": "In the model all sites are alike, and each fragment and top has the best place that was found, so on this face every site can act as the step's edge, and the terraces have no paths of their own. As the precursor lands, a ligand already lets go of much of its hold on the metal, so its binding includes that, and its first barriers aren't those of the whole molecule. Whether a search finds such a form is partly chance, and can make similar precursors' binding differ by over 2 eV. The precursor's carbon has no sink in the model's main runs, so any that stays shuts the face, and limits the growth by assumption. A lack of deposition by the precursor alone, or a window's upper end, is therefore no sign that it's stable. In the other limit, if its carbon can also become graphite with no barrier, which may be too easy, the precursor alone first goes on depositing at 150 °C in rev-vdW-DF2. Only bare C atoms and chains become graphite, so any other fragments can jam the face, and delay that by over 100 K. Near or below the simulated amounts of C*, DFT's layers rebuild the face or react, so their saturation is unsure, and a real face may go on reacting.", "rev-vdW-DF2": 0.0, "r²SCAN+rVV10": 0.0, "optB88-vdW": 0.0, "RPBE": 0.0}, {"member": "Mo(CH2CHCH2)Cp(CO)2", "note": "In the model all sites are alike, and each fragment and top has the best place that was found, so on this face every site can act as the step's edge, and the terraces have no paths of their own. As the precursor lands, a ligand already lets go of much of its hold on the metal, so its binding includes that, and its first barriers aren't those of the whole molecule. Whether a search finds such a form is partly chance, and can make similar precursors' binding differ by over 2 eV. The precursor's carbon has no sink in the model's main runs, so any that stays shuts the face, and limits the growth by assumption. A lack of deposition by the precursor alone, or a window's upper end, is therefore no sign that it's stable. In the other limit, if its carbon can also become graphite with no barrier, which may be too easy, the precursor alone first goes on depositing at 150 °C in rev-vdW-DF2. Only bare C atoms and chains become graphite, so any other fragments can jam the face, and delay that by over 100 K. Near or below the simulated amounts of C*, DFT's layers rebuild the face or react, so their saturation is unsure, and a real face may go on reacting.", "rev-vdW-DF2": 0.0, "r²SCAN+rVV10": 0.0, "optB88-vdW": 0.0, "RPBE": 0.0}, {"member": "Mo(CO)6", "note": "In the model all sites are alike, and each fragment and top has the best place that was found, so on this face every site can act as the step's edge, and the terraces have no paths of their own. The precursor's carbon has no sink in the model's main runs, so any that stays shuts the face, and limits the growth by assumption. A lack of deposition by the precursor alone, or a window's upper end, is therefore no sign that it's stable. In the other limit, if its carbon can also become graphite with no barrier, which may be too easy, the precursor alone first goes on depositing at 100 °C in rev-vdW-DF2. Only bare C atoms and chains become graphite, so any other fragments can jam the face, and delay that by over 100 K. Growth counts as self-limited at 150 to 225 °C in rev-vdW-DF2; 125 to 225 °C in optB88-vdW; 150 to 200 °C in RPBE, though it's unlimited at a lower temperature. Only thresholds tell the two apart, so it may still rise in step with the dose. Near or below the simulated amounts of C*, DFT's layers rebuild the face or react, so their saturation is unsure, and a real face may go on reacting.", "rev-vdW-DF2": 0.0, "r²SCAN+rVV10": 0.0, "optB88-vdW": 0.0, "RPBE": 0.0}, {"member": "Mo(N(CH3)2)4", "note": "In the model all sites are alike, and each fragment and top has the best place that was found, so on this face every site can act as the step's edge, and the terraces have no paths of their own. The precursor's carbon has no sink in the model's main runs, so any that stays shuts the face, and limits the growth by assumption. A lack of deposition by the precursor alone, or a window's upper end, is therefore no sign that it's stable. In the other limit, if its carbon can also become graphite with no barrier, which may be too easy, the precursor alone first goes on depositing at 300 °C in rev-vdW-DF2. Only bare C atoms and chains become graphite, so any other fragments can jam the face, and delay that by over 100 K. Near or below the simulated amounts of C*, DFT's layers rebuild the face or react, so their saturation is unsure, and a real face may go on reacting.", "rev-vdW-DF2": 0.0, "r²SCAN+rVV10": 0.0, "optB88-vdW": 0.0, "RPBE": 0.0}, {"member": "Mo(PhEt)2", "note": "In the model all sites are alike, and each fragment and top has the best place that was found, so on this face every site can act as the step's edge, and the terraces have no paths of their own. As the precursor lands, a ligand already lets go of much of its hold on the metal, so its binding includes that, and its first barriers aren't those of the whole molecule. Whether a search finds such a form is partly chance, and can make similar precursors' binding differ by over 2 eV. The precursor's carbon has no sink in the model's main runs, so any that stays shuts the face, and limits the growth by assumption. A lack of deposition by the precursor alone, or a window's upper end, is therefore no sign that it's stable. Only bare C atoms and chains become graphite, so any other fragments can jam the face, and delay that by over 100 K. Growth counts as self-limited at 525 °C in RPBE, though it's unlimited at a lower temperature. Only thresholds tell the two apart, so it may still rise in step with the dose. Near or below the simulated amounts of C*, DFT's layers rebuild the face or react, so their saturation is unsure, and a real face may go on reacting.", "rev-vdW-DF2": 0.0, "r²SCAN+rVV10": 0.0, "optB88-vdW": 0.0, "RPBE": 0.0}, {"member": "MoCl4", "note": "Its outcome depends on steps whose tops weren't found. In the model all sites are alike, and each fragment and top has the best place that was found, so on this face every site can act as the step's edge, and the terraces have no paths of their own. Up to 400 °C the film is etched as MoCl3 in only some functionals (325 to 400 °C in RPBE), so that may be their error. At 325 °C that gas's vapour pressure is about 1e-6 Pa in rev-vdW-DF2, 1e-6 Pa in r²SCAN+rVV10, 1e-7 Pa in optB88-vdW and 1e7 Pa in RPBE.", "rev-vdW-DF2": 0.0, "r²SCAN+rVV10": 0.0, "optB88-vdW": 0.0, "RPBE": 0.0}, {"member": "MoCl5", "note": "Its outcome depends on steps whose tops weren't found. In the model all sites are alike, and each fragment and top has the best place that was found, so on this face every site can act as the step's edge, and the terraces have no paths of their own. Up to 400 °C the film is etched as MoCl4 in only some functionals (250 to 400 °C in RPBE), so that may be their error.", "rev-vdW-DF2": 0.0, "r²SCAN+rVV10": 0.0, "optB88-vdW": 0.0, "RPBE": 0.0}, {"member": "MoCp(CO)2(NO)", "note": "In the model all sites are alike, and each fragment and top has the best place that was found, so on this face every site can act as the step's edge, and the terraces have no paths of their own. The precursor's carbon has no sink in the model's main runs, so any that stays shuts the face, and limits the growth by assumption. A lack of deposition by the precursor alone, or a window's upper end, is therefore no sign that it's stable. In the other limit, if its carbon can also become graphite with no barrier, which may be too easy, the precursor alone first goes on depositing at 525 °C in rev-vdW-DF2. Only bare C atoms and chains become graphite, so any other fragments can jam the face, and delay that by over 100 K. Near or below the simulated amounts of C*, DFT's layers rebuild the face or react, so their saturation is unsure, and a real face may go on reacting.", "rev-vdW-DF2": 0.0, "r²SCAN+rVV10": 0.0, "optB88-vdW": 0.0, "RPBE": 0.0}, {"member": "MoF6", "note": "With shared crowding, 25 K. At 375 °C rev-vdW-DF2 favours solid MoF3 after MoF6, by 0.12 eV an atom. The model keeps such atoms on top, for another dose to remove, so a real film may be less pure, or that solid. In the model all sites are alike, and each fragment and top has the best place that was found, so on this face every site can act as the step's edge, and the terraces have no paths of their own. Up to 400 °C the film is etched as MoF5 in only some functionals (200 to 375 °C in RPBE), so that may be their error. Up to 400 °C the film is etched as MoF4 in only some functionals (400 °C in RPBE), so that may be their error.", "rev-vdW-DF2": 100.0, "r²SCAN+rVV10": 50.0, "optB88-vdW": 50.0, "RPBE": 0.0}, {"member": "MoH2Cp2", "note": "In the model all sites are alike, and each fragment and top has the best place that was found, so on this face every site can act as the step's edge, and the terraces have no paths of their own. As the precursor lands, a ligand already lets go of much of its hold on the metal, so its binding includes that, and its first barriers aren't those of the whole molecule. Whether a search finds such a form is partly chance, and can make similar precursors' binding differ by over 2 eV. The precursor's carbon has no sink in the model's main runs, so any that stays shuts the face, and limits the growth by assumption. A lack of deposition by the precursor alone, or a window's upper end, is therefore no sign that it's stable. In the other limit, if its carbon can also become graphite with no barrier, which may be too easy, the precursor alone first goes on depositing at 150 °C in rev-vdW-DF2. Only bare C atoms and chains become graphite, so any other fragments can jam the face, and delay that by over 100 K. Near or below the simulated amounts of C*, DFT's layers rebuild the face or react, so their saturation is unsure, and a real face may go on reacting.", "rev-vdW-DF2": 0.0, "r²SCAN+rVV10": 0.0, "optB88-vdW": 0.0, "RPBE": 0.0}, {"member": "MoO2(acac)2", "note": "In the model all sites are alike, and each fragment and top has the best place that was found, so on this face every site can act as the step's edge, and the terraces have no paths of their own. As the precursor lands, a ligand already lets go of much of its hold on the metal, so its binding includes that, and its first barriers aren't those of the whole molecule. Whether a search finds such a form is partly chance, and can make similar precursors' binding differ by over 2 eV. The precursor's carbon has no sink in the model's main runs, so any that stays shuts the face, and limits the growth by assumption. A lack of deposition by the precursor alone, or a window's upper end, is therefore no sign that it's stable. In the other limit, if its carbon can also become graphite with no barrier, which may be too easy, the precursor alone first goes on depositing at 500 °C in rev-vdW-DF2. Only bare C atoms and chains become graphite, so any other fragments can jam the face, and delay that by over 100 K. Near or below the simulated amounts of C*, DFT's layers rebuild the face or react, so their saturation is unsure, and a real face may go on reacting.", "rev-vdW-DF2": 0.0, "r²SCAN+rVV10": 0.0, "optB88-vdW": 0.0, "RPBE": 0.0}, {"member": "MoO2Br2", "note": "In the model all sites are alike, and each fragment and top has the best place that was found, so on this face every site can act as the step's edge, and the terraces have no paths of their own. MoOBr2 leaves as fast as its vapour pressure in the model allows at 375 °C in r²SCAN+rVV10. That rate is an upper bound, and the pressure can be several powers of ten off, so any etching, onset or end of growth there is unsure. Near or below the simulated amounts of O*, DFT's layers rebuild the face or react, so their saturation is unsure, and a real face may go on reacting.", "rev-vdW-DF2": 0.0, "r²SCAN+rVV10": 0.0, "optB88-vdW": 0.0, "RPBE": 0.0}, {"member": "MoO2Cl2", "note": "In the model all sites are alike, and each fragment and top has the best place that was found, so on this face every site can act as the step's edge, and the terraces have no paths of their own. MoOCl2 leaves as fast as its vapour pressure in the model allows at 350 °C in r²SCAN+rVV10. That rate is an upper bound, and the pressure can be several powers of ten off, so any etching, onset or end of growth there is unsure. Near or below the simulated amounts of O*, DFT's layers rebuild the face or react, so their saturation is unsure, and a real face may go on reacting.", "rev-vdW-DF2": 0.0, "r²SCAN+rVV10": 0.0, "optB88-vdW": 0.0, "RPBE": 0.0}, {"member": "MoO2I2", "note": "In the model all sites are alike, and each fragment and top has the best place that was found, so on this face every site can act as the step's edge, and the terraces have no paths of their own. MoO3 or MoOI2 leaves as fast as its vapour pressure in the model allows at 650 °C in rev-vdW-DF2; 400 to 425 °C in r²SCAN+rVV10. That rate is an upper bound, and the pressure can be several powers of ten off, so any etching, onset or end of growth there is unsure. In rev-vdW-DF2 MoO2I2's dose is over 10,000 times its vapour pressure at 50 to 75 °C, so it would probably just condense there. The model doesn't let it, so any growth there may be false. Near or below the simulated amounts of O*, DFT's layers rebuild the face or react, so their saturation is unsure, and a real face may go on reacting.", "rev-vdW-DF2": 0.0, "r²SCAN+rVV10": 0.0, "optB88-vdW": 0.0, "RPBE": 0.0}, {"member": "MoOCl4", "note": "In the model all sites are alike, and each fragment and top has the best place that was found, so on this face every site can act as the step's edge, and the terraces have no paths of their own. Up to 400 °C the film is etched as MoOCl3 in only some functionals (225 to 400 °C in RPBE), so that may be their error. Up to 400 °C the film is etched as MoO2Cl2 in only some functionals (200 °C in RPBE), so that may be their error. Near or below the simulated amounts of O*, DFT's layers rebuild the face or react, so their saturation is unsure, and a real face may go on reacting.", "rev-vdW-DF2": 0.0, "r²SCAN+rVV10": 0.0, "optB88-vdW": 0.0, "RPBE": 0.0}], "agreement": {"margin": 25.0, "all methods but RPBE": {"on_each_member's_sign": {"agree": 1, "disagree": 0, "too_close_to_tell": 15}, "on_each_pair's_order": {"agree": 15, "disagree": 0, "too_close_to_tell": 105}}, "all methods": {"on_each_member's_sign": {"agree": 0, "disagree": 0, "too_close_to_tell": 16}, "on_each_pair's_order": {"agree": 0, "disagree": 0, "too_close_to_tell": 120}}, "r²SCAN+rVV10 against rev-vdW-DF2": {"on_each_member's_sign": {"agree": 1, "disagree": 0, "too_close_to_tell": 15}, "on_each_pair's_order": {"agree": 15, "disagree": 0, "too_close_to_tell": 105}, "mean_difference": -3.12, "mean_absolute_difference_as_percent_of_the_mean_size": null, "mean_absolute_difference_in_changes_between_members_as_percent_of_their_mean_size": null}, "optB88-vdW against rev-vdW-DF2": {"on_each_member's_sign": {"agree": 1, "disagree": 0, "too_close_to_tell": 15}, "on_each_pair's_order": {"agree": 15, "disagree": 0, "too_close_to_tell": 105}, "mean_difference": -3.12, "mean_absolute_difference_as_percent_of_the_mean_size": null, "mean_absolute_difference_in_changes_between_members_as_percent_of_their_mean_size": null}, "RPBE against rev-vdW-DF2": {"on_each_member's_sign": {"agree": 0, "disagree": 0, "too_close_to_tell": 16}, "on_each_pair's_order": {"agree": 0, "disagree": 0, "too_close_to_tell": 120}, "mean_difference": -6.25, "mean_absolute_difference_as_percent_of_the_mean_size": null, "mean_absolute_difference_in_changes_between_members_as_percent_of_their_mean_size": null}}}]}